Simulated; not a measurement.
{"property": "binding of a point defect to a dislocation", "host": "W", "host_structure": "bcc", "dislocation": "1/2⟨111⟩ edge dislocation", "burgers_vector": "1/2⟨111⟩, 2.73 Å long", "line": "⟨112⟩", "glide_plane": "{110}", "defect": "Ti in place of W", "series": ["Substitutes for W, and its vacancy, at the 1/2⟨111⟩ edge dislocation in W, by defect", "Ti in place of W at the dislocations of W, by dislocation", "Substitutional Ti at the 1/2⟨111⟩ edge dislocation in bcc elements, by host"], "definition": "The defect's energy in the perfect crystal less that at its best place found at the core, each over the same cell without it, so that a positive value means attraction. The defect is defined by the atoms added and removed, and may take any shape.", "cell": "A periodic cell of 609 atoms, 7.7 Å long along the line, has two straight dislocations of opposite sign. Each lies 24 Å from the nearest other, and the cell was strained to cancel its mean normal stresses across the line, which leaves shear stresses of up to 0.2 GPa. One dislocation takes the defect.", "method": "Plane-wave PAW DFT in our DFT code, at 0 K, with no vibrations or spin–orbit coupling. Every run has a cutoff of 330 eV (the middle of its fade, and below the program's default for many elements), with our DFT code's larger frozen core for W, and Gaussian smearing of 0.25 eV. PBEsol relaxed the structures, at its own lattice. The values in r²SCAN and RPBE are single points on those, scaled to each one's own volume. Each supercell's energy follows our DFT code's search for lower electronic states, magnetic ones included. The reference is a perfect supercell of 216 atoms with the same length along the line. Forces are under 0.02 eV/Å, with the atoms over 11 Å across the line from the defect held, on a 1×1×2 k-mesh that is shifted by a quarter step. Half-shifted meshes of 2×2×8 and 3×3×8 in the two cells, run from the same moments with no new search, change PBEsol's binding by +0.06 eV, which is added to each method's value. They also decide between places within 0.08 eV.", "search": "At the core the learned potential PET-MAD made 48 relaxations, from unlike sites and from random leaps. DFT relaxed 5 structures: the lowest of those and some sites picked for their strain or bonding. The perfect crystal was searched likewise, with 1 in DFT.", "known_errors": "This kind of calculation narrowly missed its check against measurements. r²SCAN gave 9 of 13 bindings within a factor of 1.5 (median error 18%), while H in Al, N in Fe, O in Ta and Ag in Al were 36 to 70% too weak. Differences between like cases had 13 of 16 signs right, but a median error of 53%, where 50% was allowed. That covers only the hosts Al, Fe, Ni, Cu, Ag, Ta and W. In a test with embedded-atom potentials, this cell bound a vacancy 6% more strongly in W and 2% more strongly in Fe than a cell over twice as wide. In 5 DFT repeats, a line at least half as long again changed the binding by 0.015 eV (3%) on average. In 11 random cases, a search twice as wide and from another seed changed none by over 0.03 eV (3%). On nine bindings in Al, Cu, Mo and W, eight of them in smaller cells, r²SCAN in VASP differed by 0.012 eV (2%) on average, and by at most 0.035 eV (9%). On 27 in Al, Nb and Ta it differed by 0.029 eV (4%) on average, and most for Fe, whose moments differed too: by 0.12 eV (14%) in Ta, and by 0.23 eV in Nb, where our DFT code found no binding. In 58 tests of r²SCAN, PBEsol and RPBE on small cells, these settings gave forces within 0.5% of those at 600 eV with the default cores.", "binding_energy_eV": {"PBEsol": 0.21, "r²SCAN": 0.35, "RPBE": 0.29}, "agreement": "All find attraction. They span 0.14 eV, or 49% of their mean size.", "by_place": {"about": "PBEsol's binding at each unlike place that it relaxed, on the relaxations' mesh, plus the finer meshes' change of the best place's binding. So the other rows can be 0.1 eV off.", "columns": ["x from the core's middle (Å)", "y", "the clean site's volume (% over the crystal's)", "nearest atoms", "binding (eV)"], "rows": [[0.3, 1.7, 16.7, "13 W at 2.71–3.37 Å", 0.21], [-0.8, 1.7, 16.0, "12 W at 2.70–3.34 Å", 0.19], [-0.2, -2.9, -5.0, "14 W at 2.60–3.12 Å", 0.05], [-4.7, -14.0, -0.1, "14 W at 2.72–3.16 Å", 0.01, "between the dislocations"], [-1.0, -0.6, -2.9, "10 W at 2.45–3.06 Å", -0.02]]}, "structures_in_PBEsol": {"about": "Of the main states. Atoms are given in Å from the guest, with z along the line, and at the core y normal to {110}. The crystal's nearest neighbours are 2.73 Å apart. A Löwdin charge depends on its basis, and suits only a comparison of the two places.", "clean_core": {"atoms_unlike_the_crystal's_by_common_neighbour_analysis_in_7.73_ang_of_line": {"other": 12}}, "at_the_core": {"ang_from_the_core's_middle": 1.8, "side": "away from the extra half-plane (stretched)", "clean_site's_Voronoi_volume_percent_over_the_crystal's": 16.7, "nearest_atoms": "13 W at 2.71–3.37 Å", "ang_off_its_site": 0.11, "host_atoms_that_moved_over_0.3_bonds": 0, "Lowdin_charge_e": 0.36, "moment_added_to_the_cell_muB": 0.0, "atoms": ["Ti 0.00 0.00 0.00", "W 0.97 2.16 -1.31", "W -1.03 2.16 1.30", "W 0.34 -2.37 1.31", "W -0.46 -2.37 -1.31", "W 1.22 0.02 2.62", "W -1.26 0.02 -2.63", "W 1.97 2.19 1.28", "W 3.21 0.10 0.03", "W -2.03 2.18 -1.29", "W -3.28 0.09 -0.04", "W 2.02 -2.28 -1.22", "W -2.13 -2.30 1.21", "W 2.22 0.06 -2.53", "W -2.28 0.05 2.53", "W 2.85 -2.21 1.35", "W -2.96 -2.23 -1.36"]}, "in_the_perfect_crystal": {"nearest_atoms": "14 W at 2.73–3.15 Å", "ang_off_its_site": 0.0, "host_atoms_that_moved_over_0.3_bonds": 0, "Lowdin_charge_e": 0.3, "moment_added_to_the_cell_muB": 0.0, "atoms": ["Ti 0.00 0.00 0.00", "W 0.91 -2.23 -1.29", "W -0.91 2.23 1.29", "W -0.91 -2.23 1.29", "W 0.91 0.00 2.58", "W -0.91 0.00 -2.58", "W 0.91 2.23 -1.29", "W 2.74 0.00 0.00", "W -2.74 0.00 0.00", "W -1.82 -2.22 -1.28", "W 1.82 2.22 1.28", "W 1.82 -2.22 1.28", "W -1.82 2.22 -1.28", "W -1.81 0.00 2.58", "W 1.81 0.00 -2.58"]}}, "run_times": ["PBEsol relaxation of the host alone in the dipole's cell, with a search for lower electronic states, in our DFT code (609 atoms): 160 s on one H200.", "a search of a defect's sites and shapes, with the learned potential PET-MAD, 2 runs (216 to 609 atoms): 80 to 232 s each on 16 vCPUs (AMD EPYC).", "PBEsol relaxation of the defect in the dipole's cell, with a search for lower electronic states, in our DFT code, 5 runs (609 atoms): 131 to 150 s each on one H100.", "PBEsol single point of the host alone in the dipole's cell, on a finer mesh, in our DFT code (609 atoms): 91 s on one H200.", "PBEsol single point of the defect in the dipole's cell, on a finer mesh, in our DFT code, 2 runs (609 atoms): 90 to 91 s each on one H100.", "r²SCAN single point of the defect in the dipole's cell, with a search for lower electronic states, in our DFT code (609 atoms): 209 s on one H100.", "r²SCAN single point of the host alone in the dipole's cell, with a search for lower electronic states, in our DFT code (609 atoms): 192 s on one H200.", "RPBE single point of the defect in the dipole's cell, with a search for lower electronic states, in our DFT code (609 atoms): 113 s on one H100.", "RPBE single point of the host alone in the dipole's cell, with a search for lower electronic states, in our DFT code (609 atoms): 109 s on one H200.", "PBEsol relaxation of the host alone in the perfect supercell, with a search for lower electronic states, in our DFT code (216 atoms): 879 s on 8 vCPUs (AMD EPYC).", "PBEsol relaxation of the defect in the perfect supercell, with a search for lower electronic states, in our DFT code (216 atoms): 1,334 s on 8 vCPUs (AMD EPYC).", "PBEsol single point of the host alone in the perfect supercell, on a finer mesh, in our DFT code (216 atoms): 26 s on one H200.", "PBEsol single point of the defect in the perfect supercell, on a finer mesh, in our DFT code (216 atoms): 27 s on one H100.", "r²SCAN single point of the defect in the perfect supercell, with a search for lower electronic states, in our DFT code (216 atoms): 2,157 s on 8 vCPUs (AMD EPYC).", "r²SCAN single point of the host alone in the perfect supercell, with a search for lower electronic states, in our DFT code (216 atoms): 1,447 s on 8 vCPUs (AMD EPYC).", "RPBE single point of the defect in the perfect supercell, with a search for lower electronic states, in our DFT code (216 atoms): 1,130 s on 8 vCPUs (AMD EPYC).", "RPBE single point of the host alone in the perfect supercell, with a search for lower electronic states, in our DFT code (216 atoms): 934 s on 8 vCPUs (AMD EPYC)."]}